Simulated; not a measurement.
{"formula": "LiAsTe2", "space_group": "Cc", "property": "Bader charges", "method": {"name": "r²SCAN+rVV10, with Bader's analysis of the density", "program": "our DFT code", "known_error": "In our tests on over 100 crystals, our DFT code's and VASP's mean charges of an element differed by 0.01 e in the median, and by about 0.3 e at most, in perchlorates, where our DFT code's match a calculation with all the electrons."}, "notes": ["Sites are numbered by element in the order of the structure's list, and are given only where an element's atoms differ by 0.05 e or more.", "A Bader charge is not an oxidation state: in a salt it's usually smaller, and in an alloy it also counts how the atoms share the space.", "Our own script averages the atoms' charges, and gives any maximum of the density on a bond between two like atoms of a non-metal or metalloid to those atoms.", "The values leave out spin–orbit coupling.", "The remaining notes are on the crystal's structure and ground state.", "With spin–orbit coupling a gap in r²SCAN+rVV10 is usually too narrow, so it needn't be nearer the real one than the gap without."], "caution": "The crystal's structure or ground state is in some doubt; see the notes after the results.", "values": {"mean_charges_e": {"Li": 0.89, "As": 0.07, "Te": -0.48}, "charges_of_unlike_sites_e": {"Te1": -0.7, "Te2": -0.26}, "mean_basin_volumes_Å3": {"Li": 4.1, "As": 23.1, "Te": 39.9}}, "structure": {"cell": {"a": 13.283, "b": 5.883, "c": 5.953, "beta": 112.92}, "sites": [["Li", "4a", 0, 0.232, 0], ["As", "4a", 0.2161, 0.2839, 0.6624], ["Te", "4a", 0.0074, 0.2632, 0.5132], ["Te", "4a", 0.2591, 0.2659, 0.2575]], "relaxed_in": "r²SCAN+rVV10", "starting_structure": "a guess, made by putting other elements into another crystal's structure, and relaxing or resizing it with learned potentials"}, "ground_state": {"method": "r²SCAN+rVV10", "program": "our DFT code", "energy_above_hull_meV_per_atom": 25, "magnetic_order": "none"}, "notes_on_the_results": {"notes": ["The remaining notes are on the crystal's structure and ground state.", "In r²SCAN+rVV10, a gap as narrow as this crystal's is often half the real one, or less."]}, "run_times": {"this_property": ["Our DFT code, r²SCAN+rVV10 single point with Bader charges (8 atoms, 200 k-points): 29 s on 4 vCPUs (Intel Xeon)."]}}